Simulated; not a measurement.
{"formula": "RbBa2SbO5", "space_group": "Immm", "property": "orbital make-up of the electronic states", "method": {"name": "r²SCAN, with Löwdin's projections of the states", "program": "our DFT code", "known_error": "In our tests on 61 crystals, our DFT code and VASP agreed within 0.05 eV on a centre and 1 point on a share nine times in ten, but another choice of orbitals often changes a share by 10 to 60% of itself, and typically moves a centre by 0.1 eV, or by 0.3 for an early metal's d and 0.7 for a metal's p."}, "notes": ["Our DFT code projects the states on free atoms' orbitals, made orthogonal by Löwdin's method, and our own script averages over energy, so counts and shares are approximate.", "A shell's centre is the mean energy of the middle 80% of its filled states, over all its element's atoms, and its marks are the means around their 10% and 90% points. Its count includes its share of the bonds, so a formally empty shell has one too.", "What a shell has below the lowest energy that is counted, as in the 2s bands of N, O and F, is left out, so its count can be short.", "Energies are from the valence-band top, and states are counted down to −12 eV, or −17 for Rb 4p, Ba 5p and Sb 5s. A shell may have gaps between its marks, so its centre is a mean and needn't be a level. Weight in a distant band can pull a mark far out, and the centre too.", "The shares of the highest filled and the lowest empty state are means over any states that are degenerate with them. Those within 0.3 eV can differ, since a flatter band nearby can outweigh that state.", "The empty d shell of Ba is projected on for the shares, and not for the counts.", "The d shell of Ba is wide enough to take in part of the neighbours' states, so its weight in the filled states can be too high.", "These states are calculated without spin–orbit coupling, which would split Ba 5p, Rb 4p and Sb 5p.", "The remaining notes are on the crystal's structure and ground state.", "The gap in r²SCAN is typically 20 to 30% too narrow, by our tests."], "caution": "Some of these results are doubtful; see the notes after them.", "structure": {"cell": {"a": 4.12, "b": 6.511, "c": 11.958}, "sites": [["Rb", "2a", 0, 0, 0], ["Ba", "4j", 0.5, 0, 0.2733], ["Sb", "2c", 0.5, 0.5, 0], ["O", "2d", 0.5, 0, 0.5], ["O", "8l", 0, 0.2098, 0.3778]], "relaxed_in": "r²SCAN", "starting_structure": "a guess, made by putting other elements into another crystal's structure, and relaxing or resizing it with learned potentials"}, "values": {"filled_shells": {"Rb 4p": {"electrons_per_atom": 6.0, "centre_eV": -9.65, "lower_mark_eV": -9.9, "upper_mark_eV": -9.5}, "Ba 5p": {"electrons_per_atom": 5.9, "centre_eV": -10.73, "lower_mark_eV": -11.1, "upper_mark_eV": -9.4}, "Sb 5s": {"electrons_per_atom": 0.7, "centre_eV": -7.31, "lower_mark_eV": -8.9, "upper_mark_eV": -5.2}, "Sb 5p": {"electrons_per_atom": 1.1, "centre_eV": -3.86, "lower_mark_eV": -6.7, "upper_mark_eV": -2.7}, "O 2p": {"electrons_per_atom": 5.3, "centre_eV": -1.52, "lower_mark_eV": -4.5, "upper_mark_eV": -0.4}}, "shares_within_0.3_eV_of_the_valence_band_top_percent": {"O 2p": 95, "Ba 5d": 2, "the rest": 3}, "shares_within_0.3_eV_of_the_conduction_band_bottom_percent": {"O 2p": 19, "Sb 5s": 17, "Ba 5d": 7, "the rest": 57}, "shares_of_the_highest_filled_state_percent": {"O 2p": 98, "the rest": 2}, "shares_of_the_lowest_empty_state_percent": {"O 2p": 16, "Sb 5s": 14, "Ba 5d": 6, "the rest": 64}}, "ground_state": {"method": "r²SCAN", "program": "our DFT code", "energy_above_hull_meV_per_atom": 0, "magnetic_order": "none"}, "notes_on_the_results": {"notes": ["The highest energy at which Rb 4p holds most of the states is −9.45 eV, and the next band begins 1.35 eV above that. The highest energy at which Ba 5p holds most of the states is −10.30 eV, and the next band begins 0.40 eV above that.", "The rest of the states lies in shells that aren't named, such as most elements' outer s, or in no orbital, as between the atoms. At the conduction-band bottom it is so large that the named shells are a poor description. Most metals' empty p shells aren't projected on, so their neighbours' counts and shares take in part of that weight."]}, "run_times": {"this_property": ["Our DFT code, r²SCAN single point with density of states, 2 runs (9 atoms, 7×7×7 k-mesh, 14×14×14 k-mesh for the density of states): 26 to 30 s each on 16 vCPUs (Intel Xeon).", "Of these, the runs added for the analysis of the shells (methods run: r²SCAN) used 8.0 vCPU-minutes.", "Of these, the runs added for the analysis of the band edges (methods run: r²SCAN) used 6.9 vCPU-minutes.", "A calculation may also rest on runs that weren't added for it."]}}